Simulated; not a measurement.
{"material": "I4₁md NbP(001) on F-43m ZnS(100)", "family": "metals on semiconductors and insulators", "design": {"substrate": "ZnS", "film": "NbP", "fit": 1}, "method": "One abrupt interface between two stoichiometric slabs in vacuum, at 0 K, with the film strained to the substrate. The bulk runs that line the slabs up are on that build too, but HSE06's edges are from an earlier one, and keep the places that they have there against the middle of r²SCAN+rVV10's gap. Indices are on the axes of each space group's standard setting. Each crystal was relaxed beforehand in r²SCAN+rVV10 in VASP. The learned potential PET-MAD ranked its faces and endings, and with D3 chose the arrangement, and but for magnetic metals and some other magnets set the film's thinning and inner displacements and each slab's far face, which DFT holds as they are. On earlier builds of our DFT code (PAW, 480 eV, dipole correction), r²SCAN+rVV10 first relaxed up to 6 Å on each side of the interface, and the same atoms of each slab alone, for up to three pairs of endings. The reported pair is the one that then had the highest work of separation less the cost of its two cuts, which is the potential's less what the bare slabs gain in DFT. The (001) of NbP is cut with its metal outermost. Wherever its bare slab's outer plane isn't yet wholly of P, the method starts that slab again with its outer bilayer slid and turned over, so that each Nb lies over an atom of P in the next bilayer, and each P over one of Nb. The film is then joined to the substrate again. PET-MAD, with D3, tries 48 placings of the two relaxed slabs as rigid bodies, and r²SCAN+rVV10 relaxes the best. That cell ends 0.05 J/m² above the first, so the first is reported. In the reported joined cell, NbP's outer plane is still wholly of Nb. The other bare slab is the search's own, and may not be its lowest. Band edges are those of the unstrained bulk crystals in HSE06, plus any spin–orbit shift, lined up by the atoms' potentials in each slab's middle, and followed to the interface along any field there. The spin–orbit shifts of ZnS are from r²SCAN in VASP.", "check_against_measurements": {"summary": "The barriers were compared with published measurements on 249 pairs, whatever face was measured and with a pair's two barriers related by its measured gap, and were 0.45 eV off for electrons and 0.53 for holes (root mean square), with the largest misses on wide gaps. Their differences between two substrates under one metal beat predicting none, though for electrons only narrowly without the gaps of over 5 eV, but those between two metals on one substrate didn't: they were 0.44 eV off against 0.38, though 70% of those measured at 0.2 eV or more had the right sign. The works were compared with those of 62 pairs, mostly from liquid drops on ceramics or glass and then raised by 28% (the median by which the solid metals' calculated surface energies exceed their liquids' measured surface tensions), and were 0.76 J/m² too high on average, most of all on nitrides, SiC and diamond, and their differences were worse than predicting none (1.04 against 0.54 J/m²). The dipole is unchecked. Where two metals' barriers were calculated to differ by 0.65 eV or more, the measured difference was typically a third of that, so a ranking of metals is the calculation's, and may not hold in real contacts. The 25 electron barriers that were calculated at 0.6 eV or less, with 1.5 eV or more for holes, were 0.5 eV too low on average. About a fifth of the library was added after this comparison: most of its magnets, ordered alloys and semimetals, every crystal of over 24 atoms, and those with Pr, Nd or a noble gas. Eleven electron barriers with those metals, seven of them Cr's, were then 0.77 eV off, or 0.43 without Cr on BN, which was 2.2 eV too low. Three more were stopped unfinished.", "properties": {"electron barrier": {"bar": "missed, with an error in a change of substrate of 0.63 eV, against a bar of 0.40 and 1.31 for predicting no change", "least_change_taken_as_resolved": "0.65 eV"}, "hole barrier": {"bar": "missed, with an error in a change of substrate of 0.80 eV, against a bar of 0.40 and 1.71 for predicting no change", "least_change_taken_as_resolved": "0.8 eV"}}, "failed": {"a barrier's change between two metals on one substrate": "an error of 0.44 eV, against a bar of 0.40 and 0.38 for predicting no change", "work of separation": "an error in a change of 1.04 J/m², against a bar of 0.45 and 0.54 for predicting no change"}}, "known_limit": "Against measurements of liquid metals on crystals with a gap, this method's works of separation did worse than predicting no change. They are those of ideal, clean faces, and can be many times the measured ones, above all on diamond, SiC and nitrides. Our DFT code often warns that a k-mesh, which is shifted off Γ, lacks the crystal's symmetry. For 107 bulk crystals with that warning, the HSE06 gaps were within 0.1 eV of VASP's. Its effect on the slabs is untested.", "warnings": ["Nothing tests how far the two crystals would react in time, or whether this interface could be grown. Other faces, endings or oxygen contents can give very different values."], "caution": "Some of these results are doubtful; see the notes after them.", "substrate": {"formula": "ZnS", "space_group": "F-43m", "lattice_lengths_A": [5.37, 5.37, 5.37], "face": "(100)", "cells_in_the_ending": 2, "outer_planes_before_relaxing": "Zn, S₂ at 1.3 Å, Zn₂ at 2.7 Å", "on_the_relaxed_bare_face": "each element's outermost atom lies at a depth of 0.0 Å for Zn and 0.2 Å for S", "hse06_gap_eV": 3.4, "r2scan_rvv10_gap_without_spin_orbit_coupling_eV": 2.71, "spin_orbit_coupling_included": true, "bare_ionisation_energy_eV": 6.28, "bare_electron_affinity_eV": 2.88}, "film": {"formula": "NbP", "space_group": "I4_1md", "lattice_lengths_A": [3.334, 3.334, 11.399], "face": "(001)", "cells_in_the_ending": 1, "outer_planes_before_relaxing": "Nb, P at 0.9 Å, Nb at 2.8 Å", "on_the_relaxed_bare_face": "each element's outermost atom lies at a depth of 0.0 Å for P and 0.8 Å for Nb", "note": "The lattice lengths are the unstrained crystal's, and the bare levels the strained film's.", "bare_work_function_eV": 4.59}, "fit": "5 cells of NbP(001) on 4 of ZnS(100), with [2-10] along [01-1], in 57.7 Å² and 106 atoms; the film is strained by +1.9% and +1.9% in the plane and −1.6% along its normal", "values": {"electron_barrier_eV": null, "hole_barrier_eV": null, "work_of_separation_J_per_m2": 0.55, "shortest_distance_across_A": null, "interface_dipole_eV": null}, "standard_errors": {"electron_barrier_eV": null, "hole_barrier_eV": null, "work_of_separation_J_per_m2": 0.14, "shortest_distance_across_A": null, "interface_dipole_eV": null}, "definitions": {"electron_barrier_eV": "The substrate's conduction edge less the Fermi level.", "hole_barrier_eV": "The Fermi level less the substrate's valence edge.", "work_of_separation_J_per_m2": "The energy to part the interface into two relaxed slabs, with the film still strained.", "shortest_distance_across_A": "The shortest distance between an atom of the substrate and one of the film.", "interface_dipole_eV": "How far joining raises the film's levels against the substrate's, from where a common vacuum level puts them.", "standard_errors": "Rough allowances for tied endings, a field in a slab, charge in r²SCAN's bands or a semimetal's gap on the k-mesh. They aren't statistical, and leave out the method's own error."}, "search": ["the learned potential PET-MAD, with D3's dispersion, relaxed 32 placings of 2 pairs of endings, and has a work of separation of 2.10 J/m² for this one, against its own bare slabs", "ZnS(100) is made neutral by a partly filled outer plane, and ends, before relaxing and in 2 cells of its face, in Zn, S₂ at 1.3 Å, Zn₂ at 2.7 Å", "NbP ends, before relaxing and in one cell of its face, in Nb, P at 0.9 Å, Nb at 2.8 Å"], "other_endings": null, "bonding": null, "structure": {"cell_A": [[0.0, 7.595, 0.0], [-7.595, 0.0, 0.0], [0.0, 0.0, 44.8]], "symbols": "Zn S S Zn Zn S S Zn Zn S S Zn Zn S S Zn Zn S S Zn Zn S S Zn Zn S S Zn Zn S S Zn Zn S S Zn Zn S S Zn Zn S S Zn Zn S S Zn Zn S S Zn Zn S S Zn P Nb P Nb P Nb P Nb P Nb P Nb P Nb P Nb P Nb P Nb P Nb P Nb P Nb P Nb P Nb P Nb P Nb P Nb P Nb P Nb P Nb P Nb P Nb P Nb P Nb", "substrate_atoms": 56, "positions_from_the_learned_potential_A": [[-5.7, 1.9, 7.08], [-0.21, 1.9, 7.28], [-7.39, 5.7, 7.28], [-0.0, 0.0, 8.67], [-0.0, 3.8, 8.67], [-5.7, 3.78, 10.02], [-1.9, 3.82, 10.02], [-5.7, 1.9, 11.38], [-1.9, 1.9, 11.36], [-0.0, 1.9, 12.7], [0.0, 5.7, 12.7], [-3.8, 3.8, 14.05], [0.0, 3.8, 14.05], [-5.7, 3.8, 15.39], [-1.9, 3.8, 15.39], [-5.7, 1.9, 16.73], [-1.9, 1.9, 16.73], [0.0, 1.9, 18.07], [0.0, 5.7, 18.07], [-3.78, 3.79, 19.39], [-7.51, 3.79, 19.4], [-5.63, 3.77, 20.83], [-1.85, 3.8, 20.68], [-1.9, 5.69, 22.03], [-1.9, 1.89, 21.96], [-0.49, 1.05, 23.7], [-0.07, 5.27, 23.36], [-7.05, 3.07, 24.06], [-1.9, 5.7, 7.08], [-4.01, 5.7, 7.28], [-3.59, 1.9, 7.28], [-3.8, 3.8, 8.67], [-3.8, 0.0, 8.67], [-1.9, 7.58, 10.02], [-5.7, 0.02, 10.02], [-1.9, 5.7, 11.38], [-5.7, 5.7, 11.36], [-3.8, 5.7, 12.7], [-3.8, 1.9, 12.7], [0.0, 0.0, 14.05], [-3.8, 0.0, 14.05], [-1.9, 0.0, 15.39], [-5.7, 0.0, 15.39], [-1.9, 5.7, 16.73], [-5.7, 5.7, 16.73], [-3.8, 5.7, 18.07], [-3.8, 1.9, 18.07], [-0.0, 0.01, 19.4], [-3.88, 0.0, 19.41], [-1.94, 7.58, 20.68], [-5.76, 0.04, 20.85], [-5.68, 1.91, 22.29], [-5.71, 5.69, 22.16], [-3.74, 6.09, 23.36], [-3.31, 2.7, 23.69], [-4.37, 0.69, 24.07], [-7.22, 2.62, 37.72], [-6.46, 0.34, 36.88], [-1.14, 3.38, 34.94], [-0.38, 1.1, 34.01], [-0.38, 4.91, 32.13], [-7.22, 2.63, 31.22], [-6.46, 4.15, 29.34], [-5.7, 1.87, 28.42], [-7.2, 2.66, 26.57], [-6.52, 0.38, 25.71], [-1.14, 7.18, 37.72], [-0.38, 4.9, 36.88], [-2.66, 0.34, 34.94], [-1.9, 5.66, 34.01], [-1.9, 1.87, 32.13], [-1.14, 7.19, 31.22], [-0.38, 1.11, 29.34], [-7.22, 6.43, 28.42], [-1.18, 7.21, 26.55], [-0.38, 4.98, 25.82], [-4.18, 1.1, 37.72], [-3.42, 6.42, 36.88], [-5.7, 1.86, 34.94], [-4.94, 7.18, 34.01], [-4.94, 3.39, 32.13], [-4.18, 1.11, 31.22], [-3.43, 2.63, 29.34], [-2.66, 0.36, 28.44], [-4.19, 1.09, 26.57], [-3.42, 6.36, 25.82], [-5.7, 5.66, 37.72], [-4.94, 3.38, 36.88], [-7.22, 6.42, 34.94], [-6.46, 4.14, 34.01], [-6.46, 0.35, 32.13], [-5.7, 5.67, 31.22], [-4.94, 7.18, 29.34], [-4.18, 4.9, 28.42], [-5.7, 5.67, 26.51], [-4.87, 3.36, 25.7], [-2.66, 4.14, 37.72], [-1.9, 1.86, 36.88], [-4.18, 4.9, 34.94], [-3.42, 2.62, 34.01], [-3.42, 6.43, 32.13], [-2.66, 4.15, 31.22], [-1.9, 5.67, 29.34], [-1.14, 3.38, 28.44], [-2.63, 4.13, 26.54], [-1.9, 1.87, 25.65]], "relaxed_positions_A": [[-5.7, 1.9, 7.08], [-0.21, 1.9, 7.28], [-7.39, 5.7, 7.28], [-0.0, 0.0, 8.67], [-0.0, 3.8, 8.67], [-5.7, 3.78, 10.02], [-1.9, 3.82, 10.02], [-5.7, 1.9, 11.38], [-1.9, 1.9, 11.36], [0.0, 1.9, 12.7], [0.0, 5.7, 12.7], [-3.8, 3.8, 14.05], [0.0, 3.8, 14.05], [-5.7, 3.8, 15.39], [-1.9, 3.8, 15.39], [-5.7, 1.9, 16.73], [-1.9, 1.9, 16.73], [0.0, 1.9, 18.07], [0.0, 5.7, 18.07], [-3.79, 3.79, 19.41], [-7.5, 3.79, 19.41], [-5.64, 3.75, 20.83], [-1.85, 3.8, 20.67], [-1.9, 5.69, 22.03], [-1.89, 1.89, 21.94], [-0.48, 1.07, 23.66], [-0.06, 5.4, 23.36], [-7.14, 3.13, 24.05], [-1.9, 5.7, 7.08], [-4.01, 5.7, 7.28], [-3.59, 1.9, 7.28], [-3.8, 3.8, 8.67], [-3.8, 0.0, 8.67], [-1.9, 7.58, 10.02], [-5.7, 0.02, 10.02], [-1.9, 5.7, 11.38], [-5.7, 5.7, 11.36], [-3.8, 5.7, 12.7], [-3.8, 1.9, 12.7], [0.0, 0.0, 14.05], [-3.8, 0.0, 14.05], [-1.9, 0.0, 15.39], [-5.7, 0.0, 15.39], [-1.9, 5.7, 16.73], [-5.7, 5.7, 16.73], [-3.8, 5.7, 18.07], [-3.8, 1.9, 18.07], [0.0, 0.01, 19.41], [-3.89, 0.0, 19.42], [-1.95, 7.58, 20.67], [-5.75, 0.06, 20.84], [-5.68, 1.92, 22.39], [-5.7, 5.7, 22.13], [-3.74, 5.96, 23.36], [-3.35, 2.68, 23.64], [-4.28, 0.62, 24.05], [-7.22, 2.62, 37.79], [-6.47, 0.34, 36.95], [-1.15, 3.38, 35.02], [-0.39, 1.11, 34.08], [-0.39, 4.91, 32.21], [-7.22, 2.63, 31.29], [-6.47, 4.16, 29.41], [-5.71, 1.87, 28.5], [-7.2, 2.64, 26.62], [-6.47, 0.36, 25.69], [-1.15, 7.18, 37.79], [-0.39, 4.9, 36.95], [-2.67, 0.35, 35.02], [-1.91, 5.66, 34.08], [-1.91, 1.87, 32.21], [-1.15, 7.19, 31.29], [-0.39, 1.11, 29.41], [-7.23, 6.44, 28.48], [-1.18, 7.19, 26.56], [-0.34, 4.93, 25.83], [-4.19, 1.1, 37.79], [-3.43, 6.42, 36.95], [-5.7, 1.87, 35.02], [-4.95, 7.18, 34.08], [-4.95, 3.39, 32.21], [-4.19, 1.11, 31.29], [-3.42, 2.63, 29.41], [-2.66, 0.36, 28.48], [-4.21, 1.1, 26.62], [-3.47, 6.41, 25.83], [-5.7, 5.66, 37.79], [-4.95, 3.38, 36.95], [-7.22, 6.42, 35.02], [-6.47, 4.14, 34.08], [-6.46, 0.35, 32.21], [-5.7, 5.67, 31.29], [-4.94, 7.18, 29.41], [-4.18, 4.9, 28.48], [-5.7, 5.67, 26.6], [-4.94, 3.38, 25.69], [-2.67, 4.14, 37.79], [-1.91, 1.86, 36.95], [-4.19, 4.9, 35.02], [-3.43, 2.63, 34.08], [-3.43, 6.43, 32.21], [-2.67, 4.15, 31.29], [-1.91, 5.67, 29.4], [-1.15, 3.38, 28.48], [-2.64, 4.15, 26.56], [-1.91, 1.87, 25.62]], "largest_force_eV_per_A": 0.056}, "notes_on_the_results": {"warnings": ["ZnS's bare levels, and so the dipole, are those of its partly filled plane, and may be far from a real surface's. So may the line-up, where the crystals hardly bond.", "Alone, the slab of NbP has rearranged, moving an atom of Nb by 2.0 Å. Its bare levels are that slab's, and the work is measured against it.", "The new slab is one more start, and not a search of the face's reconstructions, and the second joined cell is one more placing. A lower joined cell would have a higher work, and could have another line-up and dipole. The comparison with measurements had each search's own bare slabs and joined cell, so it doesn't test a work that is found this way.", "The pairs of endings were ranked before this one was started again, and another could come first if it were too. The standard errors don't allow for that.", "The two joined cells are within 0.15 J/m² of each other, so either may form.", "Only the first pair of endings was started again, so the others' values aren't given.", "Another pair of endings tied with the first, in that ranking or in the potential's alone."], "why_null": "Values of other_endings, electron_barrier_eV, hole_barrier_eV, shortest_distance_across_A, interface_dipole_eV and bonding that aren't known to be sound are left out."}, "run_times": ["structure search with the learned potential PET-MAD and D3 (106 atoms): 171 s on 16 vCPUs (AMD EPYC).", "r²SCAN+rVV10 potentials and edges of a bulk crystal in our DFT code (2 atoms): 4 s on 16 vCPUs (AMD EPYC).", "HSE06 band edges of a bulk crystal in our DFT code (2 atoms): 9 s on 16 vCPUs (Intel Xeon).", "r²SCAN+rVV10 relaxation of a slab in our DFT code, 5 runs (50 to 106 atoms): 17 to 134 s each on 16 vCPUs (AMD EPYC).", "r²SCAN+rVV10 single point of a slab in our DFT code, 5 runs (50 to 106 atoms): 28 to 161 s each on 16 vCPUs (AMD EPYC).", "r²SCAN+rVV10 single point of a slab in our DFT code, 2 runs (106 atoms): 75 to 150 s each on 16 vCPUs (AMD EPYC, Intel Xeon).", "r²SCAN+rVV10 single point of a slab in our DFT code, 3 runs (50 to 56 atoms): 30 to 43 s each on 8 vCPUs (AMD EPYC, Intel Xeon).", "potentials and band edges of a bulk crystal in our DFT code, in r²SCAN+rVV10 (2 atoms): 8 s on 16 vCPUs (Intel Xeon).", "r²SCAN+rVV10 relaxation of a slab in our DFT code, 2 runs (50 to 106 atoms): 66 to 167 s each on 8 vCPUs (AMD EPYC).", "search of a film's placings with the learned potential PET-MAD and D3 (106 atoms): 73 s on 16 vCPUs (Intel Xeon).", "HSE06 band edges of ZnS, at listed points and over the zone, in our DFT code (2 atoms): 8 s on 16 vCPUs (AMD EPYC)."]}